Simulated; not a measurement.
{"title": "Ag dissolved in IrAl", "series": ["Ag in intermetallic compounds, on a host atom's site", "Guests in IrAl, on the Al site", "Guests in IrAl, on the Ir site"], "method": "Plane-wave PAW DFT in our DFT code, in a neutral periodic cell of the ideal crystal, of fixed size, at 0 K, with no zero-point energy or spin–orbit coupling. The learned potential PET-OMat-S 1.0 proposed starting structures, and gives none of the values. r²SCAN relaxed them with quicker settings: a 2×2×2 k-mesh, a smearing of 0.2 eV, coarser grids, larger cores for a host's late metals, and plane waves that fade out around 390 eV. r²SCAN's energies are single points at those structures, on a 5×5×5 mesh (interpolated from a coarser one) with that cutoff at 570 eV and a search for lower electronic and magnetic states, and are extrapolated from a smearing of 0.1 eV to none. PBEsol, RPBE and optB86b-vdW gave single points on the coarse mesh, with spin only where r²SCAN has moments and with those structures stretched to each one's own lattice, and take r²SCAN's correction for the mesh.", "definitions": "A solution energy is that of putting one guest atom in the crystal, and is positive where that costs energy. The guest comes from face-centred cubic Ag. A removed host atom joins its own pure element (face-centred cubic Ir; face-centred cubic Al), so energies for different sites aren't for one equilibrium. A relaxation volume is by how much the defect would swell a free crystal, from the cell's pressure. The strain energy is roughly what that swelling would take off the solution energy, and hasn't been taken off.", "known_errors": "These solution energies haven't been checked against measurements. In tests, a final mesh 1.6 times as dense moved 9 solution energies by 0.03 eV on average (0.9% of their size, and 0.06 eV at most). Cells of twice the size moved 15 solution energies by 0.05 eV on average (1.4% of their size, and 0.19 eV at most). VASP in our DFT code's place moved 9 solution energies by 0.01 eV on average (0.3% of their size, and 0.03 eV at most).", "doubts": ["Some of these results are doubtful; see the notes after them."], "host": {"name": "IrAl", "structure": "CsCl type", "space_group": "Pm-3m (221)", "r²SCAN lattice constants, Å": [2.994, 2.994, 2.994], "r²SCAN bulk modulus, GPa": 250, "supercell": "108 sites, at least 12.7 Å from their images", "formation energy, eV per atom": {"r²SCAN": -1.04, "PBEsol": -0.93, "RPBE": -0.92, "optB86b-vdW": -0.93}, "r²SCAN mean Bader charges, e": {"Ir": -2.33, "Al": 2.33}}, "sites": {"on the Ir site": {"solution energy, eV": {"against pure Ir": {"r²SCAN": 2.42, "PBEsol": 2.06, "RPBE": 2.2, "optB86b-vdW": 2.14}}, "agreement": "r²SCAN, PBEsol, RPBE and optB86b-vdW put it from 2.06 to 2.42 eV, a spread of 15% of r²SCAN's value.", "in r²SCAN": {"guest's nearest atoms' distances, Å": {"Al": [2.6, 2.6, 2.6, 2.6, 2.61, 2.61, 2.61, 2.61], "Ir": [3.02, 3.02, 3.02, 3.02, 3.03, 3.03]}, "guest's Bader charge, e": -0.98, "guest's Bader volume, Å³": 17.8, "guest's moment, μB": 0.0, "relaxation volume, Å³": 4.1, "those distances in the perfect crystal, Å": {"Al": [2.59, 2.59, 2.59, 2.59, 2.59, 2.59, 2.59, 2.59], "Ir": [2.99, 2.99, 2.99, 2.99, 2.99, 2.99]}, "guest's distance from the site, Å": 0.0, "largest move of a host atom, Å": 0.03, "strain energy of the fixed cell, eV": 0.01, "atoms around the guest (x y z from it, Å)": "Al -1.50 -1.50 1.50; Al -1.50 -1.50 -1.51; Al 1.51 -1.50 1.50; Al 1.51 -1.50 -1.50; Al -1.50 1.51 1.50; Al -1.50 1.51 -1.50; Al 1.51 1.51 1.50; Al 1.51 1.51 -1.50; Ir -3.02 0.00 0.00; Ir 0.00 -3.02 0.00; Ir 0.00 0.00 3.02; Ir 0.00 0.00 -3.02; Ir 3.03 0.00 0.00; Ir 0.00 3.03 0.00"}}, "on the Al site": {"solution energy, eV": {"against pure Al": {"r²SCAN": 2.67, "PBEsol": 2.4, "RPBE": 2.42, "optB86b-vdW": 2.34}}, "agreement": "r²SCAN, PBEsol, RPBE and optB86b-vdW put it from 2.34 to 2.67 eV, a spread of 12% of r²SCAN's value.", "in r²SCAN": {"guest's nearest atoms' distances, Å": {"Ir": [2.69, 2.69, 2.69, 2.69, 2.69, 2.69, 2.69, 2.69], "Al": [2.96, 2.96, 2.96, 2.96, 2.96, 2.96]}, "guest's Bader charge, e": 0.04, "guest's Bader volume, Å³": 13.2, "guest's moment, μB": 0.0, "relaxation volume, Å³": 4.5, "those distances in the perfect crystal, Å": {"Ir": [2.59, 2.59, 2.59, 2.59, 2.59, 2.59, 2.59, 2.59], "Al": [2.99, 2.99, 2.99, 2.99, 2.99, 2.99]}, "guest's distance from the site, Å": 0.0, "largest move of a host atom, Å": 0.1, "strain energy of the fixed cell, eV": 0.01, "atoms around the guest (x y z from it, Å)": "Ir 1.55 -1.55 1.55; Ir 1.55 -1.55 -1.55; Ir -1.55 1.55 1.55; Ir -1.55 -1.55 1.55; Ir -1.55 1.55 -1.55; Ir 1.55 1.55 1.55; Ir 1.55 1.55 -1.55; Ir -1.55 -1.55 -1.55; Al 0.00 0.00 -2.96; Al 0.00 0.00 2.96; Al 0.00 -2.96 0.00; Al 0.00 2.96 0.00; Al -2.96 0.00 0.00; Al 2.96 0.00 0.00"}}}, "notes_on_the_results": {"doubts": ["In r²SCAN this ideal crystal would gain by forming vacancies at any chemical potentials, so a real one probably differs from it, and nothing is given for an equilibrium.", "In r²SCAN the guest and a vacancy on the Al sites still repel by 0.31 eV when 5.19 Å apart. If that comes from the cell's size, that site's solution, binding and activation energies are off by up to as much."]}, "run_times": ["r²SCAN relaxation of the perfect supercell, in our DFT code (108 atoms): 48 s on 16 vCPUs (AMD EPYC).", "r²SCAN single points at the full cutoff, on the fine mesh with a search for lower electronic states, and on the coarse mesh, in our DFT code, 3 runs (108 atoms): 36 to 41 s each on one H100.", "single points in PBEsol, RPBE, optB86b-vdW, in our DFT code, 3 runs (108 atoms): 11 s each on one H100.", "relaxations of a reference crystal or molecule in each functional, in our DFT code, 8 runs (1 to 2 atoms): 6 to 28 s each on 8 vCPUs (AMD EPYC, Intel Xeon).", "a search for single sites' forms with the learned potential PET-OMat-S 1.0, which only proposes structures, 2 runs (108 atoms): 42 s each on 4 vCPUs (AMD EPYC).", "r²SCAN relaxations of one site, in our DFT code, 2 runs (108 atoms): 43 to 59 s each on 8 vCPUs (AMD EPYC 9755)."]}